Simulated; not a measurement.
{"film": "amorphous InGaZnO₄", "defect": "one H in an oxygen vacancy", "series": "Single H atoms in oxygen vacancies in amorphous InGaZnO₄, from site to site", "method": "Plane-wave PAW DFT in our DFT code, at the one k-point (¼, ¼, ¼) and at the film's own fixed lattice. r²SCAN found the structures, with the middle of a smooth cutoff at 330 eV in the searches and then at 540 eV. HSE06, DD-PBE0 and HISS are single points at those structures, at 510 eV. DD-PBE0 has 1/ε∞ = 0.276 of exact exchange, by the film's calculated ε∞, and HISS is a double range-separated hybrid. An even number of electrons was relaxed without spin, and then tested for a lower magnetic state in r²SCAN, but in the hybrids only at saddles with a narrow gap. \"HSE06, relaxed\" is no single point, but has each structure converged again in HSE06. At each charge DFT relaxed starting structures about the site, and for a full shell that stayed there a learned potential proposed more. The lowest form at the site was taken, which needn't be the lowest in the cell. Where hops were searched, it then settled, step by step, into any lower minimum that it reaches with its electrons kept, either over less than 0.2 eV or, if that minimum is no hop away, by a way no higher than its lowest hop. Values are for the settled form unless they say otherwise. Only forms with the H on metal were searched, and a hydroxyl beside trapped electrons may lie lower. Further electrons count as the defect's if a metal within 4.2 Å of the H has a good share of them, so their trap may be a new bond beside it. Some starts at −1 moved metals or an O by 1 to 3 Å to make room for one, and how fast such a form arises is unknown. The learned potential followed up only the first round of those starts, and only where that gave a new or lower form. A hop moves an O or H by over 1.5 Å to another site, or changes what an H is bonded to. It keeps any trapped electrons at every minimum and saddle on its way, and in r²SCAN has a barrier back of at least 0.15 eV. Its barrier is r²SCAN's highest saddle over the start, with no zero-point energy or correction for images. Where it has several, those within 0.1 eV of that one were tested too, and some lower ones, as where its prefactor is large. Its rate adds the waiting time over any of them that lengthens the wait by a quarter or more in some method. An untested one may still be the slowest. A rate is along that one way, and counts no time in any minimum but the start. A hop's end may fall further. A single hop may be undone, so these aren't the activation energies of diffusion. Climbing-image nudged elastic bands (NEBs) ran towards the likeliest neighbouring minima. A saddle was sought at each hump, and any that converged was relaxed down both sides, until saddles, or NEBs with no hump, joined the two ends, or a few rounds had run. The lowest hops found are given, with each sort of end in turn. Rates are from harmonic transition-state theory with quantum modes and no thermal expansion, times Skodje and Truhlar's tunnelling factor for a parabolic barrier. A prefactor is one saddle's rate divided by exp(−barrier/kT), so it includes the zero-point energy, which the barrier leaves out. Every method's rate has r²SCAN's prefactor, in which any other mode within 15 cm⁻¹ of zero counts as 15. The modes are the whole cell's, at the lower cutoff. Structures and charges are r²SCAN's. In, Ga and Zn count as bonded to O within 2.65, 2.35 and 2.5 Å, and to H within 2.45, 2.2 and 2.25. A bond to O is broken or made if it passes that by 0.15 Å on both sides. Coordinates are in Å from the O, the vacant site, the H or the middle of two H.", "film's_making": "The film is modelled by 8 cubic, periodic and stoichiometric cells of 168 atoms, with no surface and no hydrogen of their own. A learned potential cooled each from a melt, at 10 K/ps from 1,900 to 700 K, at no pressure. r²SCAN relaxed the cells to zero pressure, though a cube keeps a shear stress of about 1 GPa, and aged them: it put a vacancy (neutral, and +2) or a proton at each O, or a hydride beside each metal atom, relaxed, undid that and relaxed again, and kept any form that was over 0.04 eV lower with no O–O or metal–metal bond. A wider search can still find lower ones. A sputtered or ALD film isn't made so, and its structure may differ.", "known_errors": "At 34 sites r²SCAN's search was repeated with twice the effort and another seed. Of their 50 lowest barriers, 37 stayed within 0.05 eV. The rest moved by a median of 24%, and three several-fold, mostly as the defect began in another form. At the full cutoff and with opposite finite differences, 12 hops' r²SCAN prefactors moved by 0.08 of a decade (root mean square; 20%), but the harmonic approximation itself wasn't tested. Converged again in cells eight times as large, in r²SCAN at the lower cutoff, 61 barriers moved by 0.10 eV (root mean square; 12% of their mean), and most where the defect rearranges the film widely. Nine more had saddles whose filled level lay over r²SCAN's conduction edge or within 0.3 eV of it, and at least four of those ionised. Even with their electrons kept at the defect, the nine fell by 25% on average (17% in HSE06 at those structures), and two by over 75%. At the same structures, 31 r²SCAN barriers differed in VASP by 0.05 eV (root mean square; 6%). Against the RPA at the same structures, 36 barriers of defects with H were on average 12% lower in r²SCAN, and 7 to 8% in HSE06 and DD-PBE0, while HISS's scattered by 12%. For 24 of bare vacancies, the root mean square difference was 5% in HSE06 and DD-PBE0, 10% in r²SCAN and 14% in HISS.", "lab_check": "We found no measured barrier or rate that is known to be this defect's, so these values are unchecked. Models of films' anneals and transistors' drift that were built on like calculations have missed their tests against measurements.", "cell": {"atoms": "In24 Ga24 Zn24 O96", "side_Å": 12.93, "film's_density_g/cm³": 5.84}, "site": "cell 2, site 83 (InGaZn2), an O that was chosen at random, apart from its cell's others", "charges": [{"charge": "+1", "start": {"vacant_O_site_in_the_perfect_film": {"its_metals_(and_how_many_O_each_has)": "Ga at 1.86 Å (4 O), In at 2.17 Å (6 O), Zn at 2.18 Å (5 O), Zn at 2.19 Å (4 O)", "Bader_charge_e": -1.3, "electron's_potential_energy_over_the_mean_at_O_eV": -0.04}, "hydrogen_is": "H on metal", "hydrogen": [{"nearest_O_Å": 2.624, "its_metals": "Ga at 1.57 Å (3 O)", "Bader_charge_e": -0.41}]}, "search": "62 relaxations at neighbouring places, 43 NEBs and 49 saddles", "hops": [{"hop": "from H on metal to a hydroxyl", "saddles_on_the_way": 1, "H_moves_Å": [2.37], "film's_change": {"furthest_move": "O by 0.78 Å", "move_over_0.5_Å": "4 O and 1 In", "bonds_broken": "2 In–O and 3 Zn–O", "bonds_made": "1 In–O, 1 Ga–O and 1 Zn–O"}, "saddle": {"its_unstable_mode_moves_most": "H", "hydrogen": [{"nearest_O_Å": 1.245, "next_O_Å": 2.63, "between_those_O_Å": 3.4, "nearest_O's_metals": "Ga at 1.91 Å (4 O), Ga at 1.95 Å (5 O), In at 2.26 Å (5 O)", "Bader_charge_e": 0.17}], "atoms_within_3.5_Å_of_the_moving_H_xyz": "H 0.00 0.00 0.00; O 0.13 -1.17 0.40; Ga 0.23 1.82 0.08; In 1.89 -0.99 -1.02; O -0.62 1.84 1.78; Ga -1.27 -2.38 -0.07; Ga 1.01 -1.39 2.13; O 2.68 -0.54 1.01; O -2.20 -1.54 -1.40; O 1.92 2.27 0.78; O -3.04 0.07 0.84; Ga -3.14 0.14 -1.05; O 0.75 -2.07 -2.54; O -2.05 0.79 -2.63", "imaginary_wavenumber_cm⁻¹": 1227}, "end": {"hydrogen_is": "a hydroxyl", "hydrogen": [{"nearest_O_Å": 1.005, "next_O_Å": 1.71, "between_those_O_Å": 2.63, "nearest_O's_metals": "Ga at 1.93 Å (4 O), Ga at 1.96 Å (5 O), In at 2.47 Å (4 O)", "Bader_charge_e": 0.62}], "trapped_electrons": {"of_the_highest_filled_level": "Ga with 3 O has 22% (and gains 0.63 e), In with 4 O has 18% (and gains 0.56 e)", "closest_of_those_metals": "Ga–In at 2.69 Å, against 3.34 in the perfect film"}}, "end_over_the_start_eV": {"r²SCAN": 0.83, "HSE06": 0.83, "DD-PBE0": 0.88, "HISS": 1.07, "HSE06, relaxed": 0.82}, "barrier_eV": {"r²SCAN": 1.31, "HSE06": 1.44, "DD-PBE0": 1.49, "HISS": 1.7, "HSE06, relaxed": 1.44}, "barrier's_range_across_methods": {"eV": 0.39, "percent_of_their_mean": 27}, "zero-point_change_eV": -0.08, "rates": {"100 °C": {"prefactor_THz": 230.0, "log10_of_the_rate_per_second": {"r²SCAN": -3.3, "HSE06": -5.0, "DD-PBE0": -5.7, "HISS": -8.6, "HSE06, relaxed": -5.1}, "range_in_decades": 5.3, "H's_rate_over_D's": 3.7}, "250 °C": {"prefactor_THz": 72.0, "log10_of_the_rate_per_second": {"r²SCAN": 1.2, "HSE06": 0.0, "DD-PBE0": -0.5, "HISS": -2.5, "HSE06, relaxed": 0.0}, "range_in_decades": 3.8, "H's_rate_over_D's": 2.2}, "400 °C": {"prefactor_THz": 46.0, "log10_of_the_rate_per_second": {"r²SCAN": 3.8, "HSE06": 2.9, "DD-PBE0": 2.5, "HISS": 0.9, "HSE06, relaxed": 2.9}, "range_in_decades": 2.9, "H's_rate_over_D's": 1.8}}}, {"hop": "from H on metal to a hydroxyl", "saddles_on_the_way": 1, "H_moves_Å": [2.11], "film's_change": {"furthest_move": "O by 1.54 Å", "move_over_0.5_Å": "8 O, 2 In, 3 Zn and 1 Ga", "bonds_broken": "3 In–O, 1 Ga–O and 7 Zn–O", "bonds_made": "3 In–O, 1 Ga–O and 3 Zn–O"}, "saddle": {"its_unstable_mode_moves_most": "H", "hydrogen": [{"nearest_O_Å": 1.51, "its_metals": "Ga at 1.74 Å (3 O)", "Bader_charge_e": -0.08}], "atoms_within_3.5_Å_of_the_moving_H_xyz": "H 0.00 0.00 0.00; O 0.72 1.15 -0.66; Ga -0.77 0.34 1.52; In 0.56 -2.43 0.42; O -1.69 1.85 0.77; O 0.86 0.84 2.34; Zn -2.39 0.93 -0.79; Zn 1.15 0.67 -2.47; O 2.28 -1.65 -0.47; In 2.19 1.66 0.75; O -2.97 -0.64 -1.52; O -0.70 0.85 -3.22; O 1.76 -1.92 2.22; In -0.54 3.37 -0.51; O -1.02 -2.75 1.85", "imaginary_wavenumber_cm⁻¹": 1226}, "end": {"hydrogen_is": "a hydroxyl", "hydrogen": [{"nearest_O_Å": 0.975, "next_O_Å": 2.56, "between_those_O_Å": 3.08, "nearest_O's_metals": "Zn at 1.97 Å (4 O), In at 2.14 Å (6 O)", "Bader_charge_e": 0.53}], "trapped_electrons": {"of_the_highest_filled_level": "Ga with 3 O has 24% (and gains 0.78 e), In with 5 O has 11% (and gains 0.35 e)", "closest_of_those_metals": "Ga–In at 2.93 Å, against 3.34 in the perfect film"}}, "end_over_the_start_eV": {"r²SCAN": 0.31, "HSE06": 0.25, "DD-PBE0": 0.27, "HISS": 0.27}, "barrier_eV": {"r²SCAN": 1.37, "HSE06": 1.44, "DD-PBE0": 1.47, "HISS": 1.53, "HSE06, relaxed": 1.43}, "barrier's_range_across_methods": {"eV": 0.16, "percent_of_their_mean": 11}, "zero-point_change_eV": -0.03, "rates": {"100 °C": {"prefactor_THz": 55.0, "log10_of_the_rate_per_second": {"r²SCAN": -4.8, "HSE06": -5.7, "DD-PBE0": -6.1, "HISS": -6.9, "HSE06, relaxed": -5.6}, "range_in_decades": 2.1, "H's_rate_over_D's": 3.6}, "250 °C": {"prefactor_THz": 24.0, "log10_of_the_rate_per_second": {"r²SCAN": 0.2, "HSE06": -0.5, "DD-PBE0": -0.8, "HISS": -1.3, "HSE06, relaxed": -0.4}, "range_in_decades": 1.5, "H's_rate_over_D's": 2.2}, "400 °C": {"prefactor_THz": 18.0, "log10_of_the_rate_per_second": {"r²SCAN": 3.0, "HSE06": 2.5, "DD-PBE0": 2.3, "HISS": 1.8, "HSE06, relaxed": 2.5}, "range_in_decades": 1.2, "H's_rate_over_D's": 1.8}}, "notes": ["At the end, relaxing in HSE06 led to another structure, with a move of 1.2 Å, so that has no value."]}, {"hop": "from H on metal to a hydroxyl", "saddles_on_the_way": 1, "H_moves_Å": [2.74], "film's_change": {"furthest_move": "In by 0.88 Å", "move_over_0.5_Å": "3 In, 5 O and 1 Zn", "bonds_broken": "3 In–O, 1 Ga–O and 2 Zn–O", "bonds_made": "3 In–O, 2 Ga–O and 2 Zn–O"}, "saddle": {"its_unstable_mode_moves_most": "H", "hydrogen": [{"nearest_O_Å": 1.281, "next_O_Å": 2.77, "between_those_O_Å": 3.52, "nearest_O's_metals": "Ga at 2.10 Å (5 O), In at 2.25 Å (5 O), Zn at 2.31 Å (5 O), In at 2.35 Å (6 O)", "Bader_charge_e": 0.17}], "atoms_within_3.5_Å_of_the_moving_H_xyz": "H 0.00 0.00 0.00; O -0.97 -0.20 -0.82; Ga 0.91 0.82 1.55; Zn -1.28 1.99 -0.17; Ga -2.33 -0.89 0.62; O 0.24 2.57 0.99; In -0.47 -2.35 -1.64; O -1.43 -2.58 0.25; O -2.87 1.03 0.42; O 0.95 -2.24 2.10; In 2.55 -2.01 0.72; O 0.12 0.78 3.28; O 1.33 1.25 -2.84; In -2.20 0.29 -2.63", "imaginary_wavenumber_cm⁻¹": 1362}, "end": {"hydrogen_is": "a hydroxyl", "hydrogen": [{"nearest_O_Å": 1.006, "next_O_Å": 1.62, "between_those_O_Å": 2.61, "nearest_O's_metals": "Zn at 2.04 Å (4 O), In at 2.17 Å (5 O), In at 2.39 Å (6 O)", "Bader_charge_e": 0.62}], "trapped_electrons": {"of_the_highest_filled_level": "Ga with 3 O has 24% (and gains 0.73 e), In with 4 O has 15% (and gains 0.48 e)", "closest_of_those_metals": "Ga–In at 2.63 Å, against 3.34 in the perfect film"}}, "end_over_the_start_eV": {"r²SCAN": 0.15, "HSE06": 0.05, "DD-PBE0": 0.06, "HISS": 0.13, "HSE06, relaxed": 0.05}, "barrier_eV": {"r²SCAN": 1.42, "HSE06": 1.58, "DD-PBE0": 1.66, "HISS": 1.95, "HSE06, relaxed": 1.58}, "barrier's_range_across_methods": {"eV": 0.53, "percent_of_their_mean": 33}, "zero-point_change_eV": -0.13, "rates": {"100 °C": {"prefactor_THz": 9800.0, "log10_of_the_rate_per_second": {"r²SCAN": -3.1, "HSE06": -5.4, "DD-PBE0": -6.4, "HISS": -10.3, "HSE06, relaxed": -5.4}, "range_in_decades": 7.2, "H's_rate_over_D's": 5.5}, "250 °C": {"prefactor_THz": 1900.0, "log10_of_the_rate_per_second": {"r²SCAN": 1.6, "HSE06": 0.0, "DD-PBE0": -0.7, "HISS": -3.5, "HSE06, relaxed": 0.0}, "range_in_decades": 5.1, "H's_rate_over_D's": 2.5}, "400 °C": {"prefactor_THz": 1000.0, "log10_of_the_rate_per_second": {"r²SCAN": 4.4, "HSE06": 3.2, "DD-PBE0": 2.6, "HISS": 0.4, "HSE06, relaxed": 3.2}, "range_in_decades": 4.0, "H's_rate_over_D's": 2.0}}, "notes": ["Its prefactor is unusually large, as the modes are much softer at the saddle. The harmonic rate may be too high."]}]}], "note_on_the_runs": "A run of rough relaxations has up to four, with the time of all and the steps of the longest.", "run_times": ["rough r²SCAN relaxations of a search, in our DFT code, 24 runs (168 atoms): 234 to 572 s each on 8 vCPUs (AMD EPYC, Intel Xeon).", "rough r²SCAN bands, with their saddles and descents, in our DFT code, 43 runs (168 atoms): 127 to 1,915 s each on 8 vCPUs (AMD EPYC, Intel Xeon).", "r²SCAN saddle search and single point, in our DFT code, 3 runs (168 atoms): 230 to 280 s each on 8 vCPUs (AMD EPYC).", "single points in HSE06, DD-PBE0, HISS, with the search for lower states, in our DFT code, 6 runs (168 atoms): 40 to 51 s each on one H200.", "HSE06 saddle search and single point, in our DFT code, 3 runs (168 atoms): 32 to 33 s each on one H200.", "r²SCAN relaxation and single point, in our DFT code, 3 runs (168 atoms): 233 to 249 s each on 8 vCPUs (AMD EPYC).", "HSE06 relaxation and single point, in our DFT code, 3 runs (168 atoms): 26 to 29 s each on one H200.", "the whole cell's rough r²SCAN force constants, by finite differences, in our DFT code (168 atoms): 209 s on one H100.", "the whole cell's rough r²SCAN force constants, by finite differences, in our DFT code, 3 runs (168 atoms): 163 to 197 s each on one H200."]}